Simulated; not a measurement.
{"material": "MoPt", "structure_type": "space group Pmma", "space_group": "Pmma (51)", "method": "Plane-wave PAW DFT in our DFT code, on a perfect, fully ordered crystal. r²SCAN, PBEsol and RPBE each relaxed it at 0 K within its space group, and searched its primitive cell for a lower electronic or magnetic state. Each keeps its own lattice. The main method is r²SCAN, whose lattice and moments any further method takes, with no such search. Spin–orbit coupling is left out unless it's named. The values are thermal means at 295 K over the interpolated bands' Fermi surface, of both spins. ρλ is the resistivity times the mean free path if every state has the same path, and at equal specularity and reflection a lower one usually means that walls and grain boundaries cost less. Its mean is that of the mean conductivity. The ballistic conductance is per area of the named plane. Sheets are counted in the double-zone scheme where the space group sticks bands together. VASP's values are at 0 K, by linear tetrahedra on its own bands. A separate HSE06 run did search for a lower state, and the doubts give its result. These values have no lab check of their own.", "conventional_cell_by_method": {"r²SCAN": {"a_A": 4.4761, "b_A": 2.7304, "c_A": 4.9521}, "PBEsol": {"a_A": 4.454, "b_A": 2.7192, "c_A": 4.9136}, "RPBE": {"a_A": 4.5207, "b_A": 2.7635, "c_A": 4.9937}}, "primitive_cell_in_r²SCAN": {"vectors_A": [[4.4761, 0.0, 0.0], [0.0, 2.7304, 0.0], [0.0, 0.0, 4.9521]], "fractional_sites": [["Mo", 0.25, 0.0, 0.1624], ["Mo", 0.75, 0.0, 0.8376], ["Pt", 0.25, 0.5, 0.6634], ["Pt", 0.75, 0.5, 0.3366]]}, "by_method": {"r²SCAN": {"rho_lambda_1e-16_ohm_m2": {"along a": 8.64, "along b": 7.44, "along c": 18.8, "mean": 9.89}, "ballistic_conductance_1e15_S_m2": {"(001)": 0.453, "(100)": 0.749, "(010)": 0.841, "(110)": 0.896, "(101)": 0.667, "(011)": 0.804, "(111)": 0.85, "mean over all planes": 0.759}, "area_of_both_spins_per_A2": 30.9, "mean_speed_1e5_m_s": 5.51, "states_per_eV_and_atom": 0.681}, "PBEsol": {"rho_lambda_1e-16_ohm_m2": {"along a": 7.9, "along b": 7.39, "along c": 15.7, "mean": 9.21}, "ballistic_conductance_1e15_S_m2": {"(001)": 0.522, "(100)": 0.824, "(010)": 0.866, "(110)": 0.933, "(101)": 0.745, "(011)": 0.842, "(111)": 0.894, "mean over all planes": 0.814}, "area_of_both_spins_per_A2": 33.2, "mean_speed_1e5_m_s": 4.91, "states_per_eV_and_atom": 0.849}, "RPBE": {"rho_lambda_1e-16_ohm_m2": {"along a": 8.22, "along b": 7.47, "along c": 16.8, "mean": 9.52}, "ballistic_conductance_1e15_S_m2": {"(001)": 0.493, "(100)": 0.79, "(010)": 0.847, "(110)": 0.913, "(101)": 0.71, "(011)": 0.821, "(111)": 0.872, "mean over all planes": 0.788}, "area_of_both_spins_per_A2": 32.1, "mean_speed_1e5_m_s": 4.72, "states_per_eV_and_atom": 0.881}, "r²SCAN with spin–orbit coupling": {"rho_lambda_1e-16_ohm_m2": {"along a": 8.93, "along b": 7.66, "along c": 20.0, "mean": 10.3}, "ballistic_conductance_1e15_S_m2": {"(001)": 0.43, "(100)": 0.722, "(010)": 0.813, "(110)": 0.869, "(101)": 0.643, "(011)": 0.774, "(111)": 0.823, "mean over all planes": 0.731}, "area_of_both_spins_per_A2": 29.8, "mean_speed_1e5_m_s": 5.18, "states_per_eV_and_atom": 0.696}, "LAK": {"rho_lambda_1e-16_ohm_m2": {"along a": 9.35, "along b": 7.74, "along c": 22.0, "mean": 10.7}, "ballistic_conductance_1e15_S_m2": {"(001)": 0.402, "(100)": 0.693, "(010)": 0.802, "(110)": 0.847, "(101)": 0.606, "(011)": 0.756, "(111)": 0.797, "mean over all planes": 0.704}, "area_of_both_spins_per_A2": 28.7, "mean_speed_1e5_m_s": 6.06, "states_per_eV_and_atom": 0.524}, "TASK": {"rho_lambda_1e-16_ohm_m2": {"along a": 8.59, "along b": 7.34, "along c": 18.4, "mean": 9.78}, "ballistic_conductance_1e15_S_m2": {"(001)": 0.46, "(100)": 0.755, "(010)": 0.852, "(110)": 0.906, "(101)": 0.674, "(011)": 0.814, "(111)": 0.861, "mean over all planes": 0.767}, "area_of_both_spins_per_A2": 31.3, "mean_speed_1e5_m_s": 5.84, "states_per_eV_and_atom": 0.649}, "HSE06": {"rho_lambda_1e-16_ohm_m2": {"along a": 9.55, "along b": 7.91, "along c": 25.2, "mean": 11.1}, "ballistic_conductance_1e15_S_m2": {"(001)": 0.366, "(100)": 0.677, "(010)": 0.777, "(110)": 0.825, "(101)": 0.576, "(011)": 0.728, "(111)": 0.773, "mean over all planes": 0.677}, "area_of_both_spins_per_A2": 27.6, "mean_speed_1e5_m_s": 7.27, "states_per_eV_and_atom": 0.382}, "r²SCAN in VASP": {"rho_lambda_1e-16_ohm_m2": {"along a": 8.84, "along b": 7.46, "along c": 18.9, "mean": 10.0}, "ballistic_conductance_1e15_S_m2": {"(001)": 0.453, "(100)": 0.735, "(010)": 0.839, "(110)": 0.883, "(101)": 0.654, "(011)": 0.798, "(111)": 0.838, "mean over all planes": 0.75}, "area_of_both_spins_per_A2": 30.6, "mean_speed_1e5_m_s": 5.41, "states_per_eV_and_atom": 0.675}}, "mean_rho_lambda": {"range_across_methods_as_percent_of_their_mean": 19.0, "over_copper's_in_the_same_functional": {"r²SCAN": 1.5, "PBEsol": 1.41, "RPBE": 1.38, "r²SCAN with spin–orbit coupling": 1.56, "LAK": 1.62, "TASK": 1.49, "HSE06": 1.68, "r²SCAN in VASP": 1.52}}, "sheets_in_r²SCAN_at_0_K_with_at_least_1_percent_of_the_area": [{"copies": 1, "form": "open", "percent_of_the_area": 40.0, "mean_speed_1e5_m_s": 6.08}, {"copies": 1, "form": "open", "percent_of_the_area": 37.0, "mean_speed_1e5_m_s": 5.44}, {"copies": 1, "form": "closed, around holes", "percent_of_the_area": 10.0, "mean_speed_1e5_m_s": 5.48}, {"copies": 1, "form": "closed, around electrons", "percent_of_the_area": 6.6, "mean_speed_1e5_m_s": 1.2}, {"copies": 2, "form": "closed, around holes", "percent_of_the_area": 3.5, "mean_speed_1e5_m_s": 7.76}, {"copies": 2, "form": "closed, around holes", "percent_of_the_area": 1.7, "mean_speed_1e5_m_s": 5.79}], "percent_of_the_projected_states_within_0.1_eV_of_the_Fermi_level_in_r²SCAN": {"Mo s": 1, "Mo p": 2, "Mo d": 60, "Pt s": 1, "Pt p": 2, "Pt d": 33}, "notes_on_the_results": {"doubts": ["In HSE06 the program warned of a possible lower state, with a gap or unpaired spins, though true metals can get that warning too. A search of the primitive cell found none."]}, "run_times": ["r²SCAN relaxation of the crystal, with a search for lower electronic states, in our DFT code (4 atoms): 149 s on 32 vCPUs (AMD EPYC 9755).", "PBEsol relaxation of the crystal, with a search for lower electronic states, in our DFT code (4 atoms): 47 s on 32 vCPUs (Intel Xeon).", "RPBE relaxation of the crystal, with a search for lower electronic states, in our DFT code (4 atoms): 49 s on 32 vCPUs (Intel Xeon).", "r²SCAN Fermi surface, in our DFT code (4 atoms): 45 s on 16 vCPUs (Intel Xeon 6975P-C).", "PBEsol Fermi surface, in our DFT code (4 atoms): 13 s on 16 vCPUs (Intel Xeon).", "RPBE Fermi surface, in our DFT code (4 atoms): 11 s on 16 vCPUs (Intel Xeon).", "r²SCAN with spin–orbit coupling Fermi surface, in our DFT code (4 atoms): 70 s on 16 vCPUs (Intel Xeon 6975P-C).", "LAK Fermi surface, in our DFT code (4 atoms): 21 s on 16 vCPUs (Intel Xeon 6975P-C).", "TASK Fermi surface, in our DFT code (4 atoms): 19 s on 16 vCPUs (Intel Xeon 6975P-C).", "HSE06 Fermi surface, in our DFT code (4 atoms): 34 s on 16 vCPUs (Intel Xeon 6975P-C).", "HSE06 Fermi surface after a search for lower electronic states, in our DFT code (4 atoms): 195 s on 16 vCPUs (Intel Xeon Platinum 8488C)."]}